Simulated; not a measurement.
{"material": "I4/mmm MoSi₂(001) on Imm2 SrSi₆N₈(100)", "family": "metals on semiconductors and insulators", "design": {"substrate": "SrSi6N8", "film": "MoSi2", "fit": 1}, "method": "One abrupt interface between two stoichiometric slabs in vacuum, at 0 K, with the film strained to the substrate. Indices are on the axes of each space group's standard setting. Each crystal was relaxed beforehand in r²SCAN+rVV10 in VASP. The learned potential PET-MAD ranked its faces and endings, and with D3 chose the arrangement, and but for magnetic metals and some other magnets set the film's thinning and inner displacements and each slab's far face, which DFT holds as they are. r²SCAN+rVV10 in our DFT code (PAW, 480 eV, dipole correction) relaxed up to 6 Å on each side of the interface, and the same atoms of each slab alone, for up to three pairs of endings. The values are those of the pair with the highest work of separation less the cost of its two cuts, which is the potential's less what the bare slabs gain in DFT. Band edges are those of the unstrained bulk crystals in HSE06, plus any spin–orbit shift from r²SCAN in VASP, lined up by the atoms' potentials in each slab's middle, and followed to the interface along any field there.", "check_against_measurements": {"summary": "The barriers were compared with published measurements on 249 pairs, whatever face was measured and with a pair's two barriers related by its measured gap, and were 0.45 eV off for electrons and 0.53 for holes (root mean square), with the largest misses on wide gaps. Their differences between two substrates under one metal beat predicting none, though for electrons only narrowly without the gaps of over 5 eV, but those between two metals on one substrate didn't: they were 0.44 eV off against 0.38, though 70% of those measured at 0.2 eV or more had the right sign. The works were compared with those of 62 pairs, mostly from liquid drops on ceramics or glass and then raised by 28% (the median by which the solid metals' calculated surface energies exceed their liquids' measured surface tensions), and were 0.76 J/m² too high on average, most of all on nitrides, SiC and diamond, and their differences were worse than predicting none (1.04 against 0.54 J/m²). The dipole is unchecked. Where two metals' barriers were calculated to differ by 0.65 eV or more, the measured difference was typically a third of that, so a ranking of metals is the calculation's, and may not hold in real contacts. The 25 electron barriers that were calculated at 0.6 eV or less, with 1.5 eV or more for holes, were 0.5 eV too low on average. About a fifth of the library was added after this comparison: most of its magnets, ordered alloys and semimetals, every crystal of over 24 atoms, and those with Pr, Nd or a noble gas. Eleven electron barriers with those metals, seven of them Cr's, were then 0.77 eV off, or 0.43 without Cr on BN, which was 2.2 eV too low. Three more were stopped unfinished.", "properties": {"electron barrier": {"bar": "missed, with an error in a change of substrate of 0.63 eV, against a bar of 0.40 and 1.31 for predicting no change", "least_change_taken_as_resolved": "0.65 eV"}, "hole barrier": {"bar": "missed, with an error in a change of substrate of 0.80 eV, against a bar of 0.40 and 1.71 for predicting no change", "least_change_taken_as_resolved": "0.8 eV"}}, "failed": {"a barrier's change between two metals on one substrate": "an error of 0.44 eV, against a bar of 0.40 and 0.38 for predicting no change", "work of separation": "an error in a change of 1.04 J/m², against a bar of 0.45 and 0.54 for predicting no change"}}, "known_limit": "Against measurements of liquid metals on crystals with a gap, this method's works of separation did worse than predicting no change. They are those of ideal, clean faces, and can be many times the measured ones, above all on diamond, SiC and nitrides. Our DFT code often warns that a k-mesh, which is shifted off Γ, lacks the crystal's symmetry. For 107 bulk crystals with that warning, the HSE06 gaps were within 0.1 eV of VASP's. Its effect on the slabs is untested.", "warnings": ["Nothing tests how far the two crystals would react in time, or whether this interface could be grown. Other faces, endings or oxygen contents can give very different values."], "caution": "Some of these results are doubtful; see the notes after them.", "substrate": {"formula": "SrSi6N8", "space_group": "Imm2", "lattice_lengths_A": [7.863, 9.268, 4.807], "face": "(100)", "cells_in_the_ending": 1, "outer_planes_before_relaxing": "N, Si₂N₂ at 0.8 Å, SrSi₂N₂ at 2.3 Å (the cut goes through a plane of Si₂N₃, and leaves it partly filled, with N)", "on_the_relaxed_bare_face": "each element's outermost atom lies at a depth of 0.0 Å for N, 0.8 Å for Si and 2.4 Å for Sr", "hse06_gap_eV": 4.44, "r2scan_rvv10_gap_without_spin_orbit_coupling_eV": 3.67, "spin_orbit_coupling_included": true, "bare_ionisation_energy_eV": 7.42, "bare_electron_affinity_eV": 2.98}, "film": {"formula": "MoSi2", "space_group": "I4/mmm", "lattice_lengths_A": [3.198, 3.198, 7.817], "face": "(001)", "cells_in_the_ending": 1, "outer_planes_before_relaxing": "Si, Mo at 1.3 Å, Si at 2.6 Å", "on_the_relaxed_bare_face": "each element's outermost atom lies at a depth of 0.0 Å for Si and 1.2 Å for Mo", "note": "The lattice lengths are the unstrained crystal's, and the bare levels the strained film's.", "bare_work_function_eV": 4.59}, "fit": "9 cells of MoSi₂(001) on 2 of SrSi₆N₈(100), with [010] along [010], in 89.1 Å² and 231 atoms; the film is strained by +0.2% and −3.4% in the plane and +0.9% along its normal", "values": {"electron_barrier_eV": 1.58, "hole_barrier_eV": 2.86, "work_of_separation_J_per_m2": 2.22, "shortest_distance_across_A": 1.75, "interface_dipole_eV": 0.03}, "standard_errors": {}, "definitions": {"electron_barrier_eV": "The substrate's conduction edge less the Fermi level.", "hole_barrier_eV": "The Fermi level less the substrate's valence edge.", "work_of_separation_J_per_m2": "The energy to part the interface into two relaxed slabs, with the film still strained.", "shortest_distance_across_A": "The shortest distance between an atom of the substrate and one of the film.", "interface_dipole_eV": "How far joining raises the film's levels against the substrate's, from where a common vacuum level puts them."}, "search": ["the learned potential PET-MAD, with D3's dispersion, relaxed 32 placings, and has a work of separation of 2.07 J/m² for this one", "SrSi₆N₈ ends, before relaxing and in one cell of its face, in N, Si₂N₂ at 0.8 Å, SrSi₂N₂ at 2.3 Å (the cut goes through a plane of Si₂N₃, and leaves it partly filled, with N)", "MoSi₂ ends, before relaxing and in one cell of its face, in Si, Mo at 1.3 Å, Si at 2.6 Å"], "other_endings": [], "bonding": "shortest distance across 1.75 Å (Si–N, the film's atom first); contacts within 1.17 times their covalent radii and 0.7 Å of both atoms' shortest: Si–N 6.7 per nm² at 1.75–1.84 Å, Si–Si 4.5 per nm² at 2.24–2.49 Å, Mo–N 1.1 per nm² at 2.51 Å, Mo–Si 2.2 per nm² at 2.80–2.97 Å", "structure": {"cell_A": [[0.0, 9.268, 0.0], [-9.613, 0.0, 0.0], [0.0, 0.0, 44.8]], "symbols": "N Si Si N N Sr Si Si N N N N Si Si N N Si Si N N Sr Si Si N N N N Si Si N N Si Si N N Sr Si Si N N N N Si Si N N Si Si N N Sr Si Si N N N N Si Si N N Si Si N N Sr Si Si N N N N Si Si N N Si Si N N Sr Si Si N N N N Si Si N N Si Si N N Sr Si Si N N N N Si Si N N Si Si N N Sr Si Si N N N N Si Si N N Si Si N N Sr Si Si N N N N Si Si N N Si Si N N Sr Si Si N N N N Si Si N Si Mo Si Si Mo Si Si Mo Si Si Mo Si Si Mo Si Si Mo Si Si Mo Si Si Mo Si Si Mo Si Si Mo Si Si Mo Si Si Mo Si Si Mo Si Si Mo Si Si Mo Si Si Mo Si Si Mo Si Si Mo Si Si Mo Si Si Mo Si Si Mo Si Si Mo Si Si Mo Si Si Mo Si Si Mo Si Si Mo Si Si Mo Si", "substrate_atoms": 150, "positions_from_the_learned_potential_A": [[-4.46, 4.64, 6.62], [-0.22, 3.32, 7.41], [-0.22, 5.95, 7.42], [-1.66, 2.55, 7.44], [-1.66, 6.73, 7.44], [-0.06, 9.26, 9.08], [-2.43, 5.91, 8.72], [-2.43, 3.36, 8.72], [-4.11, 6.42, 8.81], [-4.11, 2.85, 8.8], [-1.75, 6.45, 10.26], [-1.75, 2.81, 10.26], [-0.04, 6.13, 10.41], [-0.04, 3.14, 10.41], [-2.19, 9.27, 10.44], [-4.5, 4.63, 11.06], [-2.46, 7.76, 11.16], [-2.46, 1.51, 11.16], [-4.17, 7.45, 11.32], [-4.17, 1.81, 11.31], [-2.4, 4.63, 12.75], [-0.09, 1.18, 12.75], [-0.09, 8.09, 12.75], [-1.75, 1.7, 12.75], [-1.75, 7.57, 12.75], [-4.16, 1.83, 14.18], [-4.16, 7.44, 14.18], [-2.46, 1.49, 14.35], [-2.46, 7.78, 14.35], [-4.54, 4.63, 14.39], [-2.14, 0.0, 15.04], [-0.05, 3.15, 15.08], [-0.05, 6.12, 15.08], [-1.76, 2.81, 15.25], [-1.76, 6.46, 15.25], [-0.0, 0.0, 16.68], [-2.49, 5.81, 16.68], [-2.49, 3.46, 16.68], [-4.16, 6.34, 16.68], [-4.16, 2.93, 16.68], [-1.76, 6.46, 18.11], [-1.76, 2.81, 18.11], [-0.05, 6.12, 18.28], [-0.05, 3.15, 18.28], [-2.14, 0.0, 18.32], [-4.54, 4.63, 18.98], [-2.46, 7.78, 19.01], [-2.46, 1.49, 19.01], [-4.16, 7.44, 19.18], [-4.16, 1.83, 19.18], [-2.4, 4.63, 20.61], [-0.09, 1.18, 20.61], [-0.09, 8.09, 20.61], [-1.75, 1.7, 20.61], [-1.75, 7.57, 20.61], [-4.17, 1.8, 22.03], [-4.14, 7.44, 22.04], [-2.46, 1.51, 22.22], [-2.44, 7.78, 22.2], [-4.47, 4.59, 22.37], [-2.18, 0.0, 22.94], [-0.1, 3.11, 23.03], [-0.04, 6.12, 22.96], [-1.79, 2.79, 23.22], [-1.72, 6.52, 23.16], [-9.51, 9.22, 24.19], [-2.4, 5.93, 24.65], [-2.56, 3.54, 24.64], [-4.07, 6.49, 24.55], [-4.13, 2.66, 24.51], [-1.49, 6.59, 26.04], [-1.7, 3.31, 26.12], [-9.37, 6.25, 26.19], [-0.01, 3.04, 26.28], [-4.44, 4.34, 26.4], [-9.26, 4.64, 6.62], [-5.03, 3.32, 7.41], [-5.03, 5.95, 7.42], [-6.46, 2.55, 7.44], [-6.46, 6.73, 7.44], [-4.87, 9.26, 9.08], [-7.24, 5.91, 8.72], [-7.24, 3.36, 8.72], [-8.91, 6.42, 8.81], [-8.91, 2.85, 8.8], [-6.56, 6.45, 10.26], [-6.56, 2.81, 10.26], [-4.85, 6.13, 10.41], [-4.85, 3.14, 10.41], [-7.0, 9.27, 10.44], [-9.31, 4.63, 11.06], [-7.26, 7.76, 11.16], [-7.26, 1.51, 11.16], [-8.97, 7.45, 11.32], [-8.97, 1.81, 11.31], [-7.21, 4.63, 12.75], [-4.9, 1.18, 12.75], [-4.9, 8.09, 12.75], [-6.56, 1.7, 12.75], [-6.56, 7.57, 12.75], [-8.97, 1.83, 14.18], [-8.97, 7.44, 14.18], [-7.26, 1.49, 14.35], [-7.26, 7.78, 14.35], [-9.35, 4.63, 14.39], [-6.94, 0.0, 15.04], [-4.86, 3.15, 15.08], [-4.86, 6.12, 15.08], [-6.56, 2.81, 15.25], [-6.56, 6.46, 15.25], [-4.81, 0.0, 16.68], [-7.3, 5.81, 16.68], [-7.3, 3.46, 16.68], [-8.96, 6.34, 16.68], [-8.96, 2.93, 16.68], [-6.56, 6.46, 18.11], [-6.56, 2.81, 18.11], [-4.86, 6.12, 18.28], [-4.86, 3.15, 18.28], [-6.94, 0.0, 18.32], [-9.35, 4.63, 18.98], [-7.26, 7.78, 19.01], [-7.26, 1.49, 19.01], [-8.97, 7.44, 19.18], [-8.97, 1.83, 19.18], [-7.21, 4.63, 20.61], [-4.9, 1.18, 20.61], [-4.9, 8.09, 20.61], [-6.56, 1.7, 20.61], [-6.56, 7.57, 20.61], [-8.99, 1.8, 22.08], [-8.96, 7.42, 22.03], [-7.27, 1.48, 22.2], [-7.25, 7.76, 22.18], [-9.34, 4.6, 22.35], [-6.98, 9.25, 22.94], [-4.85, 3.08, 22.97], [-4.79, 6.11, 22.96], [-6.56, 2.75, 23.15], [-6.5, 6.44, 23.04], [-4.68, 9.18, 24.21], [-7.29, 5.81, 24.43], [-7.39, 3.47, 24.5], [-8.89, 6.46, 24.51], [-9.0, 2.78, 24.61], [-6.51, 6.45, 25.82], [-6.73, 3.05, 26.02], [-4.87, 5.98, 26.0], [-5.03, 2.77, 25.98], [-8.91, 4.62, 26.74], [-7.9, 6.96, 38.18], [-9.5, 5.42, 36.9], [-7.9, 6.96, 35.65], [-6.3, 8.51, 34.34], [-7.9, 6.96, 33.06], [-9.49, 5.42, 31.73], [-7.95, 6.96, 30.32], [-9.55, 5.34, 29.07], [-7.33, 6.88, 27.38], [-7.9, 0.78, 38.18], [-9.5, 8.51, 36.9], [-7.9, 0.78, 35.65], [-6.3, 2.33, 34.34], [-7.9, 0.78, 33.06], [-9.49, 8.5, 31.73], [-7.91, 0.78, 30.39], [-9.54, 8.5, 29.13], [-7.86, 0.77, 27.88], [-7.9, 3.87, 38.18], [-9.5, 2.33, 36.9], [-7.9, 3.87, 35.65], [-6.3, 5.42, 34.34], [-7.9, 3.87, 33.06], [-9.49, 2.33, 31.75], [-7.94, 3.88, 30.36], [-9.51, 2.32, 29.01], [-7.4, 3.93, 27.5], [-4.69, 6.96, 38.18], [-6.3, 5.42, 36.9], [-4.69, 6.96, 35.65], [-3.09, 8.51, 34.34], [-4.69, 6.96, 33.06], [-6.33, 5.43, 31.76], [-4.69, 6.99, 30.49], [-6.29, 5.42, 29.24], [-4.54, 6.99, 27.97], [-4.69, 0.78, 38.18], [-6.3, 8.51, 36.9], [-4.69, 0.78, 35.65], [-3.09, 2.33, 34.34], [-4.69, 0.78, 33.06], [-6.32, 8.5, 31.74], [-4.72, 0.77, 30.45], [-6.27, 8.51, 29.1], [-4.67, 1.01, 27.7], [-4.69, 3.87, 38.18], [-6.3, 2.33, 36.9], [-4.69, 3.87, 35.65], [-3.09, 5.42, 34.34], [-4.69, 3.87, 33.06], [-6.31, 2.33, 31.76], [-4.7, 3.87, 30.55], [-6.27, 2.35, 29.23], [-4.58, 4.03, 28.1], [-1.49, 6.96, 38.18], [-3.09, 5.42, 36.9], [-1.49, 6.96, 35.65], [-9.5, 8.51, 34.34], [-1.49, 6.96, 33.06], [-3.08, 5.42, 31.79], [-1.44, 6.96, 30.42], [-3.06, 5.42, 29.34], [-1.69, 6.87, 27.82], [-1.49, 0.78, 38.18], [-3.09, 8.51, 36.9], [-1.49, 0.78, 35.65], [-9.5, 2.33, 34.34], [-1.49, 0.78, 33.06], [-3.08, 8.52, 31.76], [-1.43, 0.78, 30.41], [-3.09, 8.54, 29.16], [-1.53, 0.76, 27.86], [-1.49, 3.87, 38.18], [-3.09, 2.33, 36.9], [-1.49, 3.87, 35.65], [-9.5, 5.42, 34.34], [-1.49, 3.87, 33.06], [-3.08, 2.32, 31.78], [-1.44, 3.86, 30.45], [-3.12, 2.31, 29.29], [-1.81, 3.75, 27.85]], "relaxed_positions_A": [[-4.46, 4.64, 6.62], [-0.22, 3.32, 7.41], [-0.22, 5.95, 7.42], [-1.66, 2.55, 7.44], [-1.66, 6.73, 7.44], [-0.06, 9.26, 9.08], [-2.43, 5.91, 8.72], [-2.43, 3.36, 8.72], [-4.11, 6.42, 8.81], [-4.11, 2.85, 8.8], [-1.75, 6.45, 10.26], [-1.75, 2.81, 10.26], [-0.04, 6.13, 10.41], [-0.04, 3.14, 10.41], [-2.19, 9.27, 10.44], [-4.5, 4.63, 11.06], [-2.46, 7.76, 11.16], [-2.46, 1.51, 11.16], [-4.17, 7.45, 11.32], [-4.17, 1.81, 11.31], [-2.4, 4.63, 12.75], [-0.09, 1.18, 12.75], [-0.09, 8.09, 12.75], [-1.75, 1.7, 12.75], [-1.75, 7.57, 12.75], [-4.16, 1.83, 14.18], [-4.16, 7.44, 14.18], [-2.46, 1.49, 14.35], [-2.46, 7.78, 14.35], [-4.54, 4.63, 14.39], [-2.14, 0.0, 15.04], [-0.05, 3.15, 15.08], [-0.05, 6.12, 15.08], [-1.76, 2.81, 15.25], [-1.76, 6.46, 15.25], [-0.0, 0.0, 16.68], [-2.49, 5.81, 16.68], [-2.49, 3.46, 16.68], [-4.16, 6.34, 16.68], [-4.16, 2.93, 16.68], [-1.76, 6.46, 18.11], [-1.76, 2.81, 18.11], [-0.05, 6.12, 18.28], [-0.05, 3.15, 18.28], [-2.14, 0.0, 18.32], [-4.54, 4.63, 18.98], [-2.46, 7.78, 19.01], [-2.46, 1.49, 19.01], [-4.16, 7.44, 19.18], [-4.16, 1.83, 19.18], [-2.4, 4.63, 20.61], [-0.09, 1.18, 20.61], [-0.09, 8.09, 20.61], [-1.75, 1.7, 20.61], [-1.75, 7.57, 20.61], [-4.16, 1.81, 22.02], [-4.13, 7.43, 22.03], [-2.46, 1.51, 22.24], [-2.43, 7.78, 22.22], [-4.48, 4.6, 22.32], [-2.17, 0.01, 22.95], [-0.09, 3.11, 23.02], [-0.04, 6.12, 22.96], [-1.78, 2.8, 23.21], [-1.71, 6.51, 23.14], [-9.59, 9.2, 24.48], [-2.39, 5.92, 24.64], [-2.56, 3.56, 24.63], [-4.06, 6.45, 24.55], [-4.13, 2.72, 24.49], [-1.48, 6.57, 26.03], [-1.72, 3.33, 26.1], [-9.36, 6.21, 26.23], [-0.04, 3.0, 26.3], [-4.43, 4.35, 26.46], [-9.26, 4.64, 6.62], [-5.03, 3.32, 7.41], [-5.03, 5.95, 7.42], [-6.46, 2.55, 7.44], [-6.46, 6.73, 7.44], [-4.87, 9.26, 9.08], [-7.24, 5.91, 8.72], [-7.24, 3.36, 8.72], [-8.91, 6.42, 8.81], [-8.91, 2.85, 8.8], [-6.56, 6.45, 10.26], [-6.56, 2.81, 10.26], [-4.85, 6.13, 10.41], [-4.85, 3.14, 10.41], [-7.0, 9.27, 10.44], [-9.31, 4.63, 11.06], [-7.26, 7.76, 11.16], [-7.26, 1.51, 11.16], [-8.97, 7.45, 11.32], [-8.97, 1.81, 11.31], [-7.21, 4.63, 12.75], [-4.9, 1.18, 12.75], [-4.9, 8.09, 12.75], [-6.56, 1.7, 12.75], [-6.56, 7.57, 12.75], [-8.97, 1.83, 14.18], [-8.97, 7.44, 14.18], [-7.26, 1.49, 14.35], [-7.26, 7.78, 14.35], [-9.35, 4.63, 14.39], [-6.94, 0.0, 15.04], [-4.86, 3.15, 15.08], [-4.86, 6.12, 15.08], [-6.56, 2.81, 15.25], [-6.56, 6.46, 15.25], [-4.81, 0.0, 16.68], [-7.3, 5.81, 16.68], [-7.3, 3.46, 16.68], [-8.96, 6.34, 16.68], [-8.96, 2.93, 16.68], [-6.56, 6.46, 18.11], [-6.56, 2.81, 18.11], [-4.86, 6.12, 18.28], [-4.86, 3.15, 18.28], [-6.94, 0.0, 18.32], [-9.35, 4.63, 18.98], [-7.26, 7.78, 19.01], [-7.26, 1.49, 19.01], [-8.97, 7.44, 19.18], [-8.97, 1.83, 19.18], [-7.21, 4.63, 20.61], [-4.9, 1.18, 20.61], [-4.9, 8.09, 20.61], [-6.56, 1.7, 20.61], [-6.56, 7.57, 20.61], [-8.99, 1.8, 22.07], [-8.96, 7.42, 22.02], [-7.28, 1.47, 22.22], [-7.26, 7.76, 22.2], [-9.35, 4.59, 22.32], [-6.96, 9.24, 22.94], [-4.86, 3.1, 22.96], [-4.79, 6.11, 22.95], [-6.56, 2.76, 23.14], [-6.51, 6.42, 23.01], [-4.68, 9.17, 24.31], [-7.3, 5.8, 24.41], [-7.4, 3.48, 24.5], [-8.91, 6.42, 24.5], [-9.01, 2.8, 24.61], [-6.5, 6.47, 25.75], [-6.7, 3.1, 25.99], [-4.88, 5.98, 26.02], [-5.0, 2.76, 26.0], [-8.92, 4.58, 26.77], [-7.98, 6.96, 38.21], [-9.59, 5.42, 36.94], [-7.99, 6.96, 35.69], [-6.38, 8.51, 34.37], [-7.99, 6.96, 33.09], [-9.58, 5.42, 31.76], [-8.04, 6.98, 30.33], [-9.68, 5.34, 29.04], [-7.29, 6.9, 27.32], [-7.98, 0.79, 38.21], [-9.59, 8.51, 36.94], [-7.99, 0.79, 35.69], [-6.38, 2.33, 34.37], [-7.99, 0.79, 33.09], [-9.58, 8.51, 31.75], [-8.01, 0.78, 30.37], [-9.61, 8.52, 29.1], [-8.0, 0.75, 27.76], [-7.98, 3.88, 38.21], [-9.59, 2.33, 36.94], [-7.99, 3.88, 35.69], [-6.38, 5.42, 34.37], [-7.99, 3.88, 33.09], [-9.58, 2.33, 31.77], [-8.02, 3.86, 30.37], [-9.62, 2.33, 29.01], [-7.38, 3.92, 27.49], [-4.78, 6.96, 38.21], [-6.38, 5.42, 36.94], [-4.78, 6.96, 35.69], [-3.18, 8.51, 34.37], [-4.78, 6.96, 33.09], [-6.41, 5.43, 31.79], [-4.79, 7.0, 30.5], [-6.38, 5.44, 29.24], [-4.66, 7.02, 27.99], [-4.78, 0.79, 38.21], [-6.38, 8.51, 36.94], [-4.78, 0.79, 35.69], [-3.18, 2.33, 34.37], [-4.78, 0.79, 33.09], [-6.41, 8.5, 31.77], [-4.8, 0.75, 30.46], [-6.33, 8.53, 29.04], [-4.74, 0.97, 27.6], [-4.78, 3.88, 38.21], [-6.38, 2.33, 36.94], [-4.78, 3.88, 35.69], [-3.18, 5.42, 34.37], [-4.78, 3.88, 33.09], [-6.41, 2.33, 31.78], [-4.79, 3.86, 30.57], [-6.35, 2.32, 29.21], [-4.7, 4.0, 28.15], [-1.58, 6.96, 38.21], [-3.18, 5.42, 36.94], [-1.58, 6.96, 35.69], [-9.59, 8.51, 34.37], [-1.58, 6.96, 33.09], [-3.17, 5.43, 31.8], [-1.53, 6.99, 30.46], [-3.13, 5.44, 29.33], [-1.69, 6.95, 27.8], [-1.58, 0.79, 38.21], [-3.18, 8.51, 36.94], [-1.58, 0.79, 35.69], [-9.59, 2.33, 34.37], [-1.58, 0.79, 33.09], [-3.16, 8.52, 31.78], [-1.5, 0.79, 30.39], [-3.17, 8.55, 29.15], [-1.58, 0.72, 27.63], [-1.58, 3.88, 38.21], [-3.18, 2.33, 36.94], [-1.58, 3.88, 35.69], [-9.59, 5.42, 34.37], [-1.58, 3.88, 33.09], [-3.17, 2.32, 31.81], [-1.55, 3.84, 30.48], [-3.21, 2.29, 29.29], [-1.86, 3.69, 27.85]], "largest_force_eV_per_A": 0.136}, "notes_on_the_results": {"warnings": ["SrSi₆N₈'s bare levels, and so the dipole, are those of its partly filled plane, and may be far from a real surface's. So may the line-up, where the crystals hardly bond."]}, "run_times": ["structure search with the learned potential PET-MAD and D3 (231 atoms): 606 s on 16 vCPUs (AMD EPYC).", "r²SCAN+rVV10 potentials and edges of a bulk crystal in our DFT code (15 atoms): 15 s on 16 vCPUs (Intel Xeon).", "HSE06 band edges of a bulk crystal in our DFT code (15 atoms): 12 s on 16 vCPUs (AMD EPYC).", "r²SCAN+rVV10 relaxation of a slab in our DFT code, 3 runs (81 to 231 atoms): 144 to 1,589 s each on 16 vCPUs (Intel Xeon).", "r²SCAN+rVV10 single point of a slab in our DFT code, 3 runs (81 to 231 atoms): 123 to 607 s each on 16 vCPUs (AMD EPYC, Intel Xeon)."]}